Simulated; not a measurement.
{"material": "P6₃/mmc BaAgSb(10-10) on Pnma AgTe(100)", "family": "junctions of semiconductors and insulators", "design": {"substrate": "AgTe", "film": "BaAgSb", "fit": 1}, "method": "Our DFT code. r²SCAN+rVV10 with PAW at 480 eV and a dipole correction, on two stoichiometric slabs that meet at one interface, in vacuum. A metal's slab is about 12 Å thick, and another's about 18 to 22 Å, or less in the densest crystals. The learned potential PET-MAD, with D3, thins the strained film, relaxes each slab's far face, and searches the placings of a few stored endings. It moves a magnetic metal, and some other magnets, only as a whole, and those thin as a usual metal does. For up to three pairs of endings, DFT then relaxes up to 6 Å on each side of the interface, with the rest of the film rigid, and the same atoms of each slab alone. The values are those of the pair with the highest work of separation less the cost of its two cuts, which is the potential's less what the bare slabs gain in DFT. Band edges are the unstrained bulk crystals' in HSE06, plus spin–orbit shifts from r²SCAN in VASP where an element is as heavy as Cu (in a magnet, only with Se, Br, Te or I). They are lined up by the atoms' potentials in each slab's middle, and followed to the interface along any field there. Where a metal's carriers enter r²SCAN's own bands, they are read just behind the relaxed atoms. The crystals were relaxed once beforehand in VASP's r²SCAN+rVV10, and PET-MAD ranked their faces.", "check_against_measurements": {"summary": "The valence offsets were compared with published measurements on 103 pairs, whatever face was measured, and the conduction offsets on 40, many of them derived from measured gaps. They were 0.91 and 0.93 eV off (root mean square). Half of the valence offsets were within 0.38 eV, but 19 missed by over 1 eV, and the worst by 3.9 eV. Sorted afterwards, those with a face that is said to be made neutral by a partly filled plane, or with a warning of a field, did no better than predicting no change, and those with a gap of over 6 eV were about 1.2 eV off. The work and the dipole are unchecked. About a fifth of the library was added after this comparison: most of its magnets, ordered alloys and semimetals, every crystal of over 24 atoms, and those with Pr, Nd or a noble gas.", "properties": {"valence offset": {"bar": "missed, with a mean error in a change of 0.92 eV, against a bar of 0.35 and 1.76 for predicting no change", "least_change_taken_as_resolved": "0.95 eV"}, "conduction offset": {"bar": "missed, with a mean error in a change of 0.70 eV, against a bar of 0.35 and 1.42 for predicting no change", "least_change_taken_as_resolved": "0.95 eV"}}}, "no_result": "The band edges of bulk AgTe couldn't be calculated, so no DFT was run on the interface. The electrons did not reach self-consistency.", "run_times": ["structure search with the learned potential PET-MAD and D3 (84 atoms): 114 s on 16 vCPUs (AMD EPYC).", "r²SCAN+rVV10 potentials and edges of a bulk crystal in our DFT code, 2 runs (6 to 32 atoms): 6 to 20 s each on 16 vCPUs (AMD EPYC).", "HSE06 band edges of a bulk crystal in our DFT code (32 atoms): 47 s on 60 vCPUs (Intel Xeon).", "HSE06 band edges of a bulk crystal in our DFT code (6 atoms): 11 s on 16 vCPUs (AMD EPYC)."]}